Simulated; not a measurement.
{"formula": "MgZr6Zn23", "space_group": "Fm-3m", "property": "plasma frequency and Fermi velocity", "method": {"name": "r²SCAN", "program": "The DFT code and BoltzTraP2 26.3.1", "known_error": "In our tests on 28 metals, its plasma frequencies missed the measured ones by 13% in the median and were mostly too high, most of all in the magnets Fe and FeSn, at 1.7 and 2.6 times the measured."}, "notes": ["BoltzTraP2 interpolated the bands from 752 irreducible k-points. The sums over the Fermi surface are at 300 K, without spin–orbit coupling. The plasma frequency is Drude's, unscreened. All electrons are taken to have one mean free path λ, which isn't calculated. Correlations that make electrons heavier are left out."], "values": {"plasma_frequency_eV": 2.36, "rms_fermi_velocity_1e5_m_per_s": 3.75, "resistivity_times_mean_free_path_1e-16_ohm_m2": 37.0}, "structure": {"cell": {"a": 12.373}, "sites": [["Mg", "4a", 0, 0, 0], ["Zr", "24e", 0.2765, 0, 0], ["Zn", "4b", 0.5, 0.5, 0.5], ["Zn", "24d", 0, 0.25, 0.25], ["Zn", "32f", 0.1318, 0.1318, 0.1318], ["Zn", "32f", 0.345, 0.345, 0.345]], "relaxed_in": "r²SCAN", "starting_structure": "a guess, made by putting other elements into another crystal's structure, and relaxing or resizing it with learned potentials"}, "ground_state": {"method": "r²SCAN", "program": "dft", "energy_above_hull_meV_per_atom": 0, "magnetic_order": "none"}, "notes_on_the_results": {"notes": ["On their own k-mesh, these sums have 0.24 states per eV and atom at the Fermi level."]}, "run_times": {"this_property": ["r²SCAN single point with band energies, 11 runs (30 atoms, 5×5×5 k-mesh): from 6 s (bands at 16 k-points) to 3.2 min (bands at 752 k-points) on 16 vCPUs, summing to 11 min.", "BoltzTraP2, band interpolation and Boltzmann transport, 6 runs (30 atoms): from 2 s (8 bands, 16 irreducible k-points) to 12 s (9 bands, 752 irreducible k-points) on 4 vCPUs (AMD EPYC), summing to 28 s.", "Together these used 2.9 vCPU-hours."]}}